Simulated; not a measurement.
{"property": "nucleation of a metal on a surface: a small cluster, flat against heaped", "metal": "Sb", "atoms": 6, "substrate": "Al(111)", "series": ["Sb clusters on Al(111), by the number of atoms", "Clusters of 6 atoms on Al(111), by the metal", "Clusters of 6 Sb atoms, by the substrate"], "slab": "The slab was cut from the bulk crystal, and its lowest 32 atoms are held. Its cell has 64 atoms.", "method": "Plane-wave PAW DFT, with a dipole correction, a 3×3 k-mesh and 0.15 eV of Gaussian smearing, from which the energies are extrapolated to none. r²SCAN+rVV10 (cutoff 450 eV) chose the structures. RPBE (420 eV) and PBEsol (420 eV) relaxed those again wherever they give a value, with no wider search. Each of these has its own lattice constant. In the DFT code each final energy had a search for lower electronic states with collinear spins, which doesn't try every magnetic order. There is no spin–orbit, zero-point or thermal term, and no vibrations were calculated. The free atom is in each method's lowest state, which needn't be the real atom's.", "search": "The learned potentials PET-MAD-S v1.6.0 and PET-OMat-S v1.0.0 (with D3) relaxed 240 random, grown and altered starts, and any that split or came within 4.3 Å of its periodic image was dropped. r²SCAN+rVV10 at 450 eV on a 2×2 k-mesh shifted off Γ began to relax 20 of their low structures, and went on with 7, of which 4 had the full settings. A potential also chose some of the relaxations' steps, but every structure here ends on DFT's own forces (at most 0.06 eV/Å, or 0.08 in the other relaxed methods).", "definitions": "A cluster is heaped if an atom sits on top of others, or stands over 1.2 Å above one and clearly further from the slab, so an upright one counts. Any other is called flat, and can be tilted, puckered or even three-dimensional. Either may be a saddle. One under which a bond of the slab has parted counts apart, as reacted. Reactions, alloying and defects weren't searched for. But for their difference, the energies are of the lower of flat and heaped, and a positive binding is a gain.", "known_errors": "This method missed our own marks against measurements. In r²SCAN+rVV10, dimers' binding on metals had a median error of 47% (0.09 eV; always guessing the measured median gives 34%), too strong in 6 of 14, with the right sign in 10 of 11 changes over 0.1 eV. Lone atoms' binding, nearly all on metals, had a median error of 26% (0.53 eV; always guessing the measured median gives 15%), too strong in 21 of 26, with the right sign in 48 of 62 changes over 0.1 eV. Whether the flat cluster of six is the lower gave the observed wetting in 50 of 59 pairs, and wrongly said 'wets' in 9 and 'does not wet' in 0, while guessing that metals alone are wetted gets 50. No nitride, silica or passivated face was among these. A search of twice the effort from another seed, on 25 random pairs of this sort, ended over 0.1 eV lower for 8 of 129 structures and as much higher for 1 (by at most 1.2 eV, or 11% of that one's binding against free atoms). It found 6 forms that the first hadn't, and missed 3. With a denser mesh (and a metal one layer thicker) or a wider sheet, the binding per atom of 12 clusters of four against free atoms moved by at most 0.09 eV (2%). Heaped less flat moved by at most 0.11 eV (10% of its mean size), but for one case whose new search missed the lowest heap, by 2.0 eV.", "energies_eV": {"heaped less flat, for the whole cluster (positive if flat is lower)": {"r²SCAN+rVV10": 0.5, "RPBE": 0.47, "PBEsol": 0.57}, "binding per atom, against lone adatoms": {"r²SCAN+rVV10": -0.21, "RPBE": -0.25, "PBEsol": -0.16}, "binding of the last atom, against a lone adatom": {"r²SCAN+rVV10": -0.21, "RPBE": -0.26, "PBEsol": -0.18}, "binding per atom, against free atoms": {"r²SCAN+rVV10": 3.06, "RPBE": 2.6, "PBEsol": 3.4}, "binding against two clusters, of 4 and 2 atoms": {"r²SCAN+rVV10": -0.05, "RPBE": -0.22, "PBEsol": -0.05}, "binding against two clusters, of 3 and 3 atoms": {"r²SCAN+rVV10": -0.2, "RPBE": -0.4, "PBEsol": -0.23}}, "agreement_on_the_sign": {"heaped less flat, for the whole cluster (positive if flat is lower)": "all 3 methods agree", "binding per atom, against lone adatoms": "all 3 methods agree"}, "structures_in_r²SCAN+rVV10": {"surface_cell_ang": [[11.28, 0.0], [5.64, 9.77]], "flat": {"shape": "planar", "raised_atoms": 0, "distances_between_neighbours_ang": [3.08, 3.08, 3.11, 3.13, 3.15], "each_atom's_nearest_in_the_slab_ang": ["Al 2.88, Al 2.93, Al 2.95", "Al 2.68, Al 2.69, Al 2.84", "Al 2.68", "Al 2.71, Al 2.72, Al 2.86", "Al 2.72, Al 2.72, Al 2.89", "Al 2.68, Al 2.70, Al 2.89"], "heights_over_the_clean_slab's_highest_atom_but_H_ang": [2.45, 2.15, 2.59, 2.18, 2.2, 2.17], "largest_move_of_a_slab_atom_but_H_ang": 0.11, "atoms'_Hirshfeld_moments_muB": [0.0, 0.0, 0.0, 0.0, 0.0, 0.0], "moment_of_the_cell_muB": 0.0, "work_function_eV": 4.48, "binding_within_the_cluster_lifted_off_and_frozen_eV": 6.22, "binding_of_that_frozen_cluster_to_the_slab_eV": 12.13, "distance_to_its_periodic_image_ang": 4.8, "atoms_from_its_middle_ang": ["Sb 0.04 2.03 0.16", "Sb -3.09 2.19 -0.14", "Sb -0.01 -1.08 0.30", "Sb -2.65 -2.70 -0.11", "Sb 2.60 -2.67 -0.09", "Sb 3.10 2.24 -0.12"], "nearest_slab_atoms_ang": ["Al -0.02 -1.14 -2.38", "Al 2.81 3.81 -2.28", "Al -2.83 3.81 -2.27", "Al -4.32 1.20 -2.33", "Al 4.27 1.20 -2.33", "Al -2.86 -1.12 -2.31", "Al 2.83 -1.12 -2.31", "Al -1.37 -3.64 -2.31", "Al 1.34 -3.64 -2.30", "Al -1.44 1.25 -2.25", "Al -4.30 -3.63 -2.25", "Al 1.42 1.25 -2.26", "Al 4.26 -3.62 -2.25", "Al -0.01 3.75 -2.24"]}, "heaped": {"shape": "three-dimensional", "raised_atoms": 1, "distances_between_neighbours_ang": [2.84, 2.9, 2.92, 2.94, 2.99], "each_atom's_nearest_in_the_slab_ang": ["Al 3.81", "Al 2.72, Al 2.73, Al 3.06", "Al 2.72, Al 3.02", "Al 2.76, Al 2.79, Al 2.80", "Al 2.73, Al 2.76, Al 3.00", "Al 2.73"], "heights_over_the_clean_slab's_highest_atom_but_H_ang": [3.64, 2.25, 2.44, 2.22, 2.28, 2.7], "largest_move_of_a_slab_atom_but_H_ang": 0.1, "atoms'_Hirshfeld_moments_muB": [0.0, 0.0, 0.0, 0.0, 0.0, 0.0], "moment_of_the_cell_muB": 0.0, "work_function_eV": 4.48, "binding_within_the_cluster_lifted_off_and_frozen_eV": 8.68, "binding_of_that_frozen_cluster_to_the_slab_eV": 9.17, "distance_to_its_periodic_image_ang": 5.1, "atoms_from_its_middle_ang": ["Sb 0.54 -0.85 1.05", "Sb 1.70 3.53 -0.34", "Sb 2.70 0.71 -0.15", "Sb 0.27 -3.41 -0.37", "Sb -3.73 -0.88 -0.31", "Sb -1.48 0.90 0.11"], "nearest_slab_atoms_ang": ["Al 0.21 3.09 -2.56", "Al 1.66 0.64 -2.66", "Al 3.15 3.11 -2.61", "Al -2.53 -1.80 -2.57", "Al -1.12 0.66 -2.59", "Al -4.01 0.74 -2.53", "Al 1.76 -4.24 -2.54", "Al -1.21 -4.23 -2.58", "Al 0.27 -1.77 -2.64", "Al -5.44 -1.78 -2.61", "Al 4.49 0.66 -2.58", "Al 1.65 5.60 -2.59"]}}, "lone_adatom": {"binding_against_the_free_atom_eV": {"r²SCAN+rVV10": 3.26, "RPBE": 2.84, "PBEsol": 3.56}, "in_r²SCAN+rVV10": {"each_atom's_nearest_in_the_slab_ang": ["Al 2.68, Al 2.69, Al 2.69"], "heights_over_the_clean_slab's_highest_atom_but_H_ang": [2.11], "largest_move_of_a_slab_atom_but_H_ang": 0.13, "atoms'_Hirshfeld_moments_muB": [0.0], "moment_of_the_cell_muB": 0.0, "work_function_eV": 4.32}}, "free_atom's_unpaired_electrons": {"r²SCAN+rVV10": 3.0, "RPBE": 3.0, "PBEsol": 3.0}, "clean_slab_in_r²SCAN+rVV10": {"work_function_eV": 4.14}, "other_runs": "Those of the lone adatom, the clean slab and the other references are in this pair's record of two atoms, and each smaller cluster's in its own.", "run_times": ["search for a cluster's structures on the learned potential PET-MAD-S v1.6.0 (70 atoms): 528 s on 8 vCPUs (Intel Xeon).", "search for a cluster's structures on the learned potential PET-OMat-S v1.0.0 (70 atoms): 361 s on 8 vCPUs (AMD EPYC).", "r²SCAN+rVV10 points of a first look at a cluster (first steps chosen on PET-MAD-S v1.6.0, corrected to them), in the DFT code, 9 runs (70 atoms): 16 to 30 s each on one H100.", "r²SCAN+rVV10 points of a first look at a cluster (first steps chosen on PET-OMat-S v1.0.0, corrected to them), in the DFT code, 11 runs (70 atoms): 14 to 34 s each on one H100.", "r²SCAN+rVV10 points that relax a cluster (first steps chosen on PET-OMat-S v1.0.0, corrected to them), in the DFT code (70 atoms): 20 s on one H100.", "r²SCAN+rVV10 points that relax a cluster (first steps chosen on PET-MAD-S v1.6.0, corrected to them), in the DFT code (70 atoms): 21 s on one H100.", "r²SCAN+rVV10 points that relax a cluster, with the search for lower states (first steps chosen on PET-MAD-S v1.6.0, corrected to them), in the DFT code, 3 runs (70 atoms): 23 to 24 s each on one H100.", "r²SCAN+rVV10 points that relax a cluster, with the search for lower states (first steps chosen on PET-OMat-S v1.0.0, corrected to them), in the DFT code (70 atoms): 24 s on one H100.", "RPBE points that relax a cluster, with the search for lower states (first steps chosen on PET-MAD-S v1.6.0, corrected to them), in the DFT code (70 atoms): 34 s on one H100.", "PBEsol points that relax a cluster, with the search for lower states (first steps chosen on PET-MAD-S v1.6.0, corrected to them), in the DFT code (70 atoms): 20 s on one H100.", "r²SCAN+rVV10 single points of a cluster lifted off its slab, with the search for lower states, in the DFT code, 2 runs (6 atoms): 13 to 16 s each on one H100.", "RPBE points that relax a cluster, with the search for lower states (first steps chosen on PET-OMat-S v1.0.0, corrected to them), in the DFT code (70 atoms): 18 s on one H100.", "PBEsol points that relax a cluster, with the search for lower states (first steps chosen on PET-OMat-S v1.0.0, corrected to them), in the DFT code (70 atoms): 19 s on one H100."]}